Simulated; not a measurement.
{"property": "how strain changes a point defect's energies", "host": "α-Al2O3", "formula": "Al2O3", "defect": "C on a site of Al paired with Y on a site of Al", "symbol": "C_Al–Y_Al", "method": "Plane-wave PAW DFT, in a supercell of 190 sites with one k-point away from Γ, Gaussian smearing of 0.01 eV and no symmetry, at 0 K and without vibrations, dispersion or spin–orbit coupling. Each charge starts from its own lowest site, structure and spin, which a search of many sites, rebonded shapes and random moves had found in r²SCAN and HSE06, without strain and with an older build. HSE06 relaxed the atoms to 0.005 eV/Å without strain, and to 0.01 at each strain of the series. DD-r²SCAN and r²SCAN each moved the atoms again, without strain. Each method has its own lattice and elastic constants, and its cutoff's middle is 510 eV in HSE06, 570 eV in DD-r²SCAN and 570 eV in r²SCAN. DD-r²SCAN is a dielectric-dependent global hybrid on r²SCAN, whose 32.2% of exact exchange is the inverse of r²SCAN's optical permittivity. G₀W₀ gives only the slope of the host's gap, on r²SCAN's orbitals and lattice and among 4×4×4 k-points. Each relaxed cell was searched for lower electronic states, with an open shell's net spin held. A strained one starts from the unstrained structure and magnetic order, so another form may come lower under strain. Dipoles come from the stress less the perfect supercell's, averaged over the defect's own symmetry. Charged formation energies have Kumagai and Oba's correction, with r²SCAN's static permittivity and its slope in the strain. Their dipoles take the band edge's own slope, in place of the program's estimated offset.", "known_error": "Against measurements, and as a share of their mean size, HSE06 missed the volumes of 12 dopants in Si, Ge, GaAs and diamond by 20% on average, the pressure shifts of 16 levels in Si, Ge, GaAs and InP by 19%, and the traceless dipoles of 6 defects in Si and diamond by 26%, with every clear sign right. Most of those levels' shifts are largely the band's own. No other host was checked, and so no oxide or nitride.", "definitions": "Strain and stress are positive in tension. The conventional cell's a lies along x and its b in the plane of x and y, and tensors are listed as xx, yy, zz, yz, xz and xy. The elastic dipole is minus the formation energy's slope in the strain, with the atoms' chemical potentials fixed. The relaxation volume is that energy's slope in the pressure, where 1 Å³ is 6.24 meV/GPa. It's the crystal's change of volume at a fixed number of sites. An atom's listed neighbours are only its nearest, and may leave out bonds that are over about a tenth longer. A charged defect's values depend on where its electrons go, and have the Fermi level tied to the valence band's top unless they name the conduction band. Where a strain splits either edge, dipoles and slopes take its mean, while the series takes the highest valence state and the lowest conduction one. Under biaxial strain the crystal is a film on the named plane with a free face, and under uniaxial stress a bar along the named direction with free sides, both by linear elasticity. Slopes are for the printed orientation under each equivalent plane or direction. The series takes at each sign the one that lowers the energy most, as if the defect could turn. Each charge is oriented and turned by itself, so the difference of two charges' printed slopes needn't be a level's. The values hold only for the printed form and its copies under the host's symmetry. Any form on an unlike site or along an unlike bond wasn't strained, though it can lie close in energy and have slopes of the other sign.", "notes": ["By the search it can also take the charge -5, -4, -3, +2 and +3, at which it wasn't strained.", "All the methods share a supercell and k-point that needn't have the host's symmetry. Where an unpaired electron has nearly equal orbitals to choose from, that can pick one or turn the dipole."], "host_crystal": {"space_group": "R-3c", "a_b_c_Å": {"HSE06": [4.753, 4.753, 12.98], "DD-r²SCAN": [4.719, 4.719, 12.89], "r²SCAN": [4.759, 4.759, 12.996]}, "volume_per_atom_Å3": {"HSE06": 8.46, "DD-r²SCAN": 8.29, "r²SCAN": 8.5}, "bulk_modulus_GPa": {"HSE06": 258, "DD-r²SCAN": 277, "r²SCAN": 255}, "elastic_constants_in_HSE06_GPa": {"C11": 500, "C12": 166, "C13": 121, "C14": 21, "C24": -21, "C33": 503, "C44": 150, "C56": 21, "C66": 167}, "band_gap_eV": {"HSE06": 8.17, "DD-r²SCAN": 10.51, "r²SCAN": 7.15}, "gap_under_pressure_meV_per_GPa": {"HSE06": 51.3, "DD-r²SCAN": 50.2, "r²SCAN": 49.6, "G₀W₀": 56.8}, "dipole_to_add_per_unit_charge_for_the_conduction_band_in_HSE06_eV": [17.6, 17.6, 5.3, 0.0, 0.0, 0.0]}, "states": [{"charge": 1, "net_spin_μB": 0, "structure_in_HSE06": {"point_group_within_0.1_Å": "1", "in_words": "One Y has 3 O at 1.98 to 2.10 Å and 3 O at 2.26 to 2.38 Å, and lies 0.31 Å from a site of Al, which in the perfect crystal has 6 neighbours at a mean 1.91 Å. One C lies between the sites, with 3 O at 1.28 to 1.29 Å. A site of Al, which in the perfect crystal has 6 neighbours at a mean 1.91 Å, is empty, with 3 O at 1.56 to 1.60 Å and 3 O at 2.01 to 2.18 Å from its middle. The host's other largest moves are O by 0.44 Å, O by 0.38 Å, O by 0.37 Å and O by 0.37 Å.", "nearest_atoms_Å": ["Y 0.01 1.75 -0.81", "C 0.00 -0.89 0.86", "O -0.64 0.22 0.90", "O -0.66 -2.00 0.85", "O 1.29 -0.89 0.88", "O 0.96 0.14 -1.50", "O -1.96 2.00 -1.40", "O -1.54 -0.83 -1.48", "O 1.04 3.47 -1.41", "O 0.77 -2.28 -1.49", "O 1.48 1.94 0.91", "O -0.80 3.11 0.89"]}, "Bader_charges_and_volumes_in_HSE06": "Y +2.22 e and 11.0 Å³; C +2.41 e and 2.5 Å³; the perfect host's Al +2.59 e and 3.1 Å³; the perfect host's O -1.72 e and 12.0 Å³", "elastic_dipole_eV": {"HSE06": [20.1, 19.1, 34.3, 3.5, -0.1, -3.3], "DD-r²SCAN": [21.3, 20.2, 35.0, 3.5, -0.2, -3.5], "r²SCAN": [20.2, 19.1, 33.6, 3.4, -0.1, -3.4]}, "relaxation_volume_Å3": {"HSE06": 15.4, "DD-r²SCAN": 14.9, "r²SCAN": 15.4}, "relaxation_volume_with_the_Fermi_level_at_the_conduction_band_Å3": {"HSE06": 23.7, "DD-r²SCAN": 23.0, "r²SCAN": 23.4}, "slopes_of_the_formation_energy": {"meV_per_%_of_biaxial_strain": {"(0 0 1)": {"HSE06": -226, "DD-r²SCAN": -246, "r²SCAN": -234}}, "meV_per_%_of_strain_under_uniaxial_stress": {"[1 0 0]": {"HSE06": -79, "DD-r²SCAN": -87, "r²SCAN": -83}, "[0 1 0]": {"HSE06": -116, "DD-r²SCAN": -125, "r²SCAN": -119}, "[1 1 0]": {"HSE06": -42, "DD-r²SCAN": -48, "r²SCAN": -45}}}}, {"charge": 0, "net_spin_μB": 1, "structure_in_HSE06": {"point_group_within_0.04_Å": "1", "in_words": "One Y has 6 O at 1.97 to 2.34 Å, and lies 0.32 Å from a site of Al, which in the perfect crystal has 6 neighbours at a mean 1.91 Å. One C lies between the sites, with 3 O at 1.37 to 1.39 Å. A site of Al, which in the perfect crystal has 6 neighbours at a mean 1.91 Å, is empty, with 3 O at 1.66 to 1.67 Å and 3 O at 2.04 to 2.18 Å from its middle. The host's other largest moves are O by 0.41 Å, O by 0.38 Å and O by 0.30 Å. The largest moments, in μB, are 0.52 on C and 0.10 on O.", "nearest_atoms_Å": ["Y 0.00 1.69 -0.87", "C 0.00 -0.87 1.03", "O -0.65 0.33 0.85", "O -0.73 -2.01 0.76", "O 1.36 -0.89 0.78", "O 0.99 0.17 -1.64", "O -1.51 -0.76 -1.59", "O -1.94 2.04 -1.53", "O 1.03 3.45 -1.52", "O 0.76 -2.25 -1.62", "O 1.50 1.96 0.80", "O -0.80 3.14 0.78"]}, "Bader_charges_and_volumes_in_HSE06": "Y +2.22 e and 11.0 Å³; C +1.65 e and 4.1 Å³", "elastic_dipole_eV": {"HSE06": [18.5, 17.2, 29.6, 2.4, -0.7, -3.8], "DD-r²SCAN": [19.8, 18.3, 30.5, 2.3, -0.8, -4.0], "r²SCAN": [18.6, 17.3, 28.9, 2.2, -0.7, -3.8]}, "relaxation_volume_Å3": {"HSE06": 13.7, "DD-r²SCAN": 13.4, "r²SCAN": 13.7}, "slopes_of_the_formation_energy": {"meV_per_%_of_biaxial_strain": {"(0 0 1)": {"HSE06": -215, "DD-r²SCAN": -234, "r²SCAN": -222}}, "meV_per_%_of_strain_under_uniaxial_stress": {"[1 0 0]": {"HSE06": -79, "DD-r²SCAN": -88, "r²SCAN": -83}, "[0 1 0]": {"HSE06": -115, "DD-r²SCAN": -123, "r²SCAN": -117}, "[1 1 0]": {"HSE06": -32, "DD-r²SCAN": -37, "r²SCAN": -35}}}}, {"charge": -1, "net_spin_μB": 0, "structure_in_HSE06": {"point_group_within_0.1_Å": "1", "in_words": "One Y has 6 O at 1.97 to 2.35 Å, and lies 0.35 Å from a site of Al, which in the perfect crystal has 6 neighbours at a mean 1.91 Å. One C lies between the sites, with 3 O at 1.45 to 1.49 Å and 1 Al at 2.07 Å. A site of Al, which in the perfect crystal has 6 neighbours at a mean 1.91 Å, is empty, with 3 O at 1.72 to 1.74 Å and 3 O at 2.06 to 2.17 Å from its middle. The host's other largest moves are O by 0.43 Å, O by 0.40 Å and O by 0.30 Å.", "nearest_atoms_Å": ["Y -0.01 1.64 -0.93", "C 0.00 -0.84 1.22", "O -0.65 0.38 0.80", "O -0.75 -1.99 0.70", "O 1.40 -0.88 0.71", "O 1.02 0.20 -1.79", "O -1.49 -0.71 -1.71", "Al 0.01 -0.82 3.29", "O -1.91 2.08 -1.67", "O 0.76 -2.22 -1.75", "O 1.02 3.43 -1.65", "O 1.52 1.99 0.67", "O -0.79 3.18 0.66"]}, "Bader_charges_and_volumes_in_HSE06": "Y +2.22 e and 11.0 Å³; C +0.88 e and 5.2 Å³", "elastic_dipole_eV": {"HSE06": [25.7, 23.9, 24.5, 2.1, -1.1, -4.9], "DD-r²SCAN": [27.5, 25.4, 25.4, 2.1, -1.3, -5.3], "r²SCAN": [26.1, 24.0, 23.7, 2.0, -1.1, -4.9]}, "relaxation_volume_Å3": {"HSE06": 15.4, "DD-r²SCAN": 15.1, "r²SCAN": 15.4}, "relaxation_volume_with_the_Fermi_level_at_the_conduction_band_Å3": {"HSE06": 7.2, "DD-r²SCAN": 7.1, "r²SCAN": 7.5}, "slopes_of_the_formation_energy": {"meV_per_%_of_biaxial_strain": {"(0 0 1)": {"HSE06": -378, "DD-r²SCAN": -407, "r²SCAN": -389}}, "meV_per_%_of_strain_under_uniaxial_stress": {"[1 0 0]": {"HSE06": -140, "DD-r²SCAN": -153, "r²SCAN": -147}, "[0 1 0]": {"HSE06": -182, "DD-r²SCAN": -196, "r²SCAN": -185}, "[1 1 0]": {"HSE06": -75, "DD-r²SCAN": -82, "r²SCAN": -79}}}}], "levels": [{"transition": "(+1/0)", "above_the_valence_band_eV": {"HSE06": 4.68, "DD-r²SCAN": 5.59, "r²SCAN": 3.78}, "growth_of_its_distance_from_the_valence_band_meV_per_GPa": {"HSE06": -11, "DD-r²SCAN": -10, "r²SCAN": -11}, "growth_of_its_distance_from_the_conduction_band_meV_per_GPa": {"HSE06": 62, "DD-r²SCAN": 60, "r²SCAN": 60}}, {"transition": "(0/-1)", "above_the_valence_band_eV": {"HSE06": 4.89, "DD-r²SCAN": 6.18, "r²SCAN": 4.11}, "growth_of_its_distance_from_the_valence_band_meV_per_GPa": {"HSE06": 10, "DD-r²SCAN": 11, "r²SCAN": 11}, "growth_of_its_distance_from_the_conduction_band_meV_per_GPa": {"HSE06": 41, "DD-r²SCAN": 40, "r²SCAN": 39}}], "agreement_of_the_methods": "Each of the defect's volumes and slopes has 3 methods. Of the 21 that aren't close to zero, they agree on every sign, and their range is a median 7% of the largest size. They agree on the order of the charges' volumes.", "series_in_HSE06": {"hydrostatic_pressure": {"volume_change_%": [-1.5, 0.0, 1.5], "pressure_GPa": [3.99, 0.0, -3.74], "band_gap_eV": [8.369, 8.17, 7.973], "charge_+1": {"change_in_formation_energy_meV": [369, 0, -376], "the_same_at_the_conduction_band_meV": [568, 0, -573], "mean_distance_from_Y_to_its_3_nearest_O_Å": [2.041, 2.051, 2.061], "mean_distance_from_C_to_its_3_nearest_O_Å": [1.285, 1.286, 1.288]}, "charge_0": {"change_in_formation_energy_meV": [329, 0, -333], "mean_distance_from_Y_to_its_3_nearest_O_Å": [2.054, 2.064, 2.075], "mean_distance_from_C_to_its_3_nearest_O_Å": [1.377, 1.379, 1.381]}, "charge_-1": {"change_in_formation_energy_meV": [368, 0, -372], "mean_distance_from_Y_to_its_3_nearest_O_Å": [2.069, 2.08, 2.091], "mean_distance_from_C_to_its_3_nearest_O_Å": [1.466, 1.469, 1.472]}, "(+1/0)_above_the_valence_band_eV": [4.638, 4.679, 4.721], "(0/-1)_above_the_valence_band_eV": [4.93, 4.891, 4.851]}, "biaxial_strain_on_(0 0 1)": {"strain_%": [-2.0, -1.0, 0.0, 1.0, 2.0], "stress_GPa": [-13.01, -6.29, 0.0, 5.88, 11.37], "volume_change_per_unit_strain": 1.52, "band_gap_eV": [8.594, 8.408, 8.17, 7.843, 7.519], "rise_of_the_valence_top_beyond_its_mean_slope_meV": [222, 88, 0, -2, -6], "charge_+1": {"change_in_formation_energy_meV": [646, 307, 0, -237, -491], "the_same_at_the_conduction_band_meV": [1070, 545, 0, -564, -1142], "mean_distance_from_Y_to_its_3_nearest_O_Å": [2.031, 2.04, 2.051, 2.061, 2.072], "mean_distance_from_C_to_its_3_nearest_O_Å": [1.281, 1.284, 1.286, 1.289, 1.291]}, "charge_0": {"change_in_formation_energy_meV": [388, 205, 0, -224, -467], "mean_distance_from_Y_to_its_3_nearest_O_Å": [2.048, 2.056, 2.064, 2.074, 2.084], "mean_distance_from_C_to_its_3_nearest_O_Å": [1.369, 1.374, 1.379, 1.383, 1.387]}, "charge_-1": {"change_in_formation_energy_meV": [484, 277, 0, -383, -780], "mean_distance_from_Y_to_its_3_nearest_O_Å": [2.067, 2.073, 2.08, 2.088, 2.097], "mean_distance_from_C_to_its_3_nearest_O_Å": [1.455, 1.462, 1.469, 1.476, 1.482]}, "(+1/0)_above_the_valence_band_eV": [4.42, 4.576, 4.679, 4.691, 4.702], "(0/-1)_above_the_valence_band_eV": [4.987, 4.963, 4.891, 4.732, 4.578], "notes": ["At +2%, the two levels of the charge 0 are in reverse order, so it isn't stable at any Fermi level there."]}, "uniaxial_stress_along_[1 0 0]_unless_another_is_named": {"strain_%": [-1.0, 0.0, 1.0], "stress_GPa": [-4.3, 0.0, 4.23], "volume_change_per_unit_strain": 0.53, "band_gap_eV": [8.242, 8.17, 8.053], "rise_of_the_valence_top_beyond_its_mean_slope_meV": [40, 0, 0], "charge_+1": {"direction": ["[1 1 0]", null, "[0 1 0]"], "change_in_formation_energy_meV": [76, 0, -122], "the_same_at_the_conduction_band_meV": [148, 0, -239], "mean_distance_from_Y_to_its_3_nearest_O_Å": [2.048, 2.051, 2.055], "mean_distance_from_C_to_its_3_nearest_O_Å": [1.285, 1.286, 1.287]}, "charge_0": {"direction": ["[1 1 0]", null, "[0 1 0]"], "change_in_formation_energy_meV": [26, 0, -118], "mean_distance_from_Y_to_its_3_nearest_O_Å": [2.063, 2.064, 2.069], "mean_distance_from_C_to_its_3_nearest_O_Å": [1.377, 1.379, 1.38]}, "charge_-1": {"direction": ["[1 1 0]", null, "[0 1 0]"], "change_in_formation_energy_meV": [27, 0, -184], "mean_distance_from_Y_to_its_3_nearest_O_Å": [2.079, 2.08, 2.084], "mean_distance_from_C_to_its_3_nearest_O_Å": [1.466, 1.469, 1.47]}, "(+1/0)_above_the_valence_band_eV": [4.628, 4.679, 4.683], "(0/-1)_above_the_valence_band_eV": [4.892, 4.891, 4.825]}}, "run_times": ["HSE06 relaxation and search for lower states of the perfect supercell, in the DFT code (190 atoms): 35 s on one H200.", "HSE06 relaxation and search for lower states, in the DFT code, 3 runs (190 atoms): 25 to 29 s each on one H100.", "HSE06 relaxations and searches for lower states under strain of the perfect supercell, in the DFT code (190 atoms): 43 s on one H100.", "HSE06 relaxations and searches for lower states under strain of the perfect supercell, in the DFT code, 3 runs (190 atoms): 38 to 74 s each on one H200.", "HSE06 relaxations and searches for lower states under strain, in the DFT code, 3 runs (190 atoms): 153 to 173 s each on one H100.", "DD-r²SCAN relaxation and search for lower states of the perfect supercell, in the DFT code (190 atoms): 36 s on one H200.", "DD-r²SCAN relaxation and search for lower states, in the DFT code, 3 runs (190 atoms): 36 to 42 s each on one H100.", "r²SCAN relaxation and search for lower states of the perfect supercell, in the DFT code (190 atoms): 118 s on 8 vCPUs (AMD EPYC).", "r²SCAN relaxation and search for lower states, in the DFT code, 3 runs (190 atoms): 171 to 268 s each on 8 vCPUs (AMD EPYC 9755)."]}